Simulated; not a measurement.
{"property": "nucleation of a metal on a surface: a small cluster, flat against heaped", "metal": "Pt", "atoms": 6, "substrate": "Ti(0001)", "series": ["Pt clusters on Ti(0001), by the number of atoms", "Clusters of 6 atoms on Ti(0001), by the metal", "Clusters of 6 Pt atoms, by the substrate"], "slab": "The slab was cut from the bulk crystal, and its lowest 32 atoms are held. Its cell has 64 atoms.", "method": "Plane-wave PAW DFT, with a dipole correction, a 3×3 k-mesh and 0.15 eV of Gaussian smearing, from which the energies are extrapolated to none. PBEsol (cutoff 420 eV) chose the structures. r²SCAN+rVV10 (570 eV) and RPBE (420 eV) relaxed those again wherever they give a value, with no wider search. Each of these has its own lattice constant, with r²SCAN+rVV10's c/a. In the DFT code each final energy had a search for lower electronic states with collinear spins, which doesn't try every magnetic order. There is no spin–orbit, zero-point or thermal term, and no vibrations were calculated. The free atom is in each method's lowest state, which needn't be the real atom's.", "search": "The learned potentials PET-MAD-S v1.6.0 and PET-OMat-S v1.0.0 (with D3) relaxed 272 random, grown and altered starts, and any that split or came within 4.3 Å of its periodic image was dropped. PBEsol at 420 eV on a 2×2 k-mesh shifted off Γ began to relax 10 of their low structures, and went on with 4, of which 2 had the full settings. A potential also chose some of the relaxations' steps, but every structure here ends on DFT's own forces (at most 0.06 eV/Å, or 0.08 in the other relaxed methods).", "definitions": "A cluster is heaped if an atom sits on top of others, or stands over 1.2 Å above one and clearly further from the slab, so an upright one counts. Any other is called flat, and can be tilted, puckered or even three-dimensional. Either may be a saddle. One under which a bond of the slab has parted counts apart, as reacted. Reactions, alloying and defects weren't searched for. But for their difference, the energies are of the lower of flat and heaped, and a positive binding is a gain.", "known_errors": "This method missed our own marks against measurements. In r²SCAN+rVV10, dimers' binding on metals had a median error of 47% (0.09 eV; always guessing the measured median gives 34%), too strong in 6 of 14, with the right sign in 10 of 11 changes over 0.1 eV. Lone atoms' binding, nearly all on metals, had a median error of 26% (0.53 eV; always guessing the measured median gives 15%), too strong in 21 of 26, with the right sign in 48 of 62 changes over 0.1 eV. Whether the flat cluster of six is the lower gave the observed wetting in 50 of 59 pairs, and wrongly said 'wets' in 9 and 'does not wet' in 0, while guessing that metals alone are wetted gets 50. No nitride, silica or passivated face was among these. A search of twice the effort from another seed, on 25 random pairs of this sort, ended over 0.1 eV lower for 8 of 129 structures and as much higher for 1 (by at most 1.2 eV, or 11% of that one's binding against free atoms). It found 6 forms that the first hadn't, and missed 3. With a denser mesh (and a metal one layer thicker) or a wider sheet, the binding per atom of 12 clusters of four against free atoms moved by at most 0.09 eV (2%). Heaped less flat moved by at most 0.11 eV (10% of its mean size), but for one case whose new search missed the lowest heap, by 2.0 eV.", "doubts": ["Some of these results are doubtful; see the notes after them."], "energies_eV": {"binding per atom, against lone adatoms": {"PBEsol": -0.07, "r²SCAN+rVV10": 0.21, "RPBE": -0.11}, "binding of the last atom, against a lone adatom": {"PBEsol": -0.16, "r²SCAN+rVV10": 0.24, "RPBE": -0.19}, "energy per atom over the bulk metal": {"PBEsol": -1.43, "r²SCAN+rVV10": -1.3, "RPBE": -1.64}, "binding per atom, against free atoms": {"PBEsol": 7.84, "r²SCAN+rVV10": 7.41, "RPBE": 6.47}, "binding against two clusters, of 4 and 2 atoms": {"PBEsol": -0.04, "r²SCAN+rVV10": 0.39, "RPBE": -0.14}, "binding against two clusters, of 3 and 3 atoms": {"PBEsol": -0.08, "r²SCAN+rVV10": 0.32, "RPBE": -0.34}}, "agreement_on_the_sign": {"binding per atom, against lone adatoms": "the methods disagree"}, "forms_not_found": {"heaped": "The potentials' search gave no heaped structure, so DFT tried none."}, "structures_in_PBEsol": {"surface_cell_ang": [[11.6, 0.0], [5.8, 10.05]], "flat": {"shape": "planar", "raised_atoms": 0, "distances_between_neighbours_ang": [2.72, 2.72, 2.72, 2.74, 2.74, 2.74], "each_atom's_nearest_in_the_slab_ang": ["Ti 2.42, Ti 2.47, Ti 2.49", "Ti 2.42, Ti 2.47, Ti 2.49", "Ti 2.47, Ti 2.55, Ti 2.74", "Ti 2.47, Ti 2.55, Ti 2.74", "Ti 2.47, Ti 2.55, Ti 2.74", "Ti 2.42, Ti 2.47, Ti 2.49"], "heights_over_the_clean_slab's_highest_atom_but_H_ang": [1.74, 1.74, 1.83, 1.83, 1.83, 1.74], "largest_move_of_a_slab_atom_but_H_ang": 0.3, "atoms'_Hirshfeld_moments_muB": [0.0, 0.0, 0.0, 0.0, 0.0, 0.0], "moment_of_the_cell_muB": 10.4, "work_function_eV": 4.52, "binding_within_the_cluster_lifted_off_and_frozen_eV": 14.76, "binding_of_that_frozen_cluster_to_the_slab_eV": 32.29, "distance_to_its_periodic_image_ang": 5.2, "atoms_from_its_middle_ang": ["Pt 1.41 4.05 -0.05", "Pt -4.21 -0.80 -0.05", "Pt 0.90 -1.30 0.05", "Pt 0.67 1.43 0.05", "Pt -1.58 -0.13 0.05", "Pt 2.80 -3.24 -0.05"], "nearest_slab_atoms_ang": ["Ti -4.33 -2.55 -1.72", "Ti -0.05 5.03 -1.72", "Ti 4.38 -2.47 -1.72", "Ti -2.96 0.07 -1.99", "Ti 1.54 2.53 -1.99", "Ti 1.42 -2.60 -1.99", "Ti 2.93 -5.08 -1.72", "Ti 2.93 5.08 -1.72", "Ti -5.86 0.00 -1.72", "Ti 0.00 0.00 -1.95", "Ti -1.43 -2.37 -1.53", "Ti 2.77 -0.05 -1.53", "Ti -1.34 2.42 -1.53"]}}, "lone_adatom": {"binding_against_the_free_atom_eV": {"PBEsol": 7.91, "r²SCAN+rVV10": 7.2, "RPBE": 6.57}, "in_PBEsol": {"each_atom's_nearest_in_the_slab_ang": ["Ti 2.44, Ti 2.44, Ti 2.45"], "heights_over_the_clean_slab's_highest_atom_but_H_ang": [1.72], "largest_move_of_a_slab_atom_but_H_ang": 0.11, "atoms'_Hirshfeld_moments_muB": [0.0], "moment_of_the_cell_muB": 13.9, "work_function_eV": 4.43}}, "free_atom's_unpaired_electrons": {"PBEsol": 2.0, "r²SCAN+rVV10": 2.0, "RPBE": 2.0}, "bulk_metal_cohesive_energy_eV": {"PBEsol": 6.41, "r²SCAN+rVV10": 6.11, "RPBE": 4.83}, "clean_slab_in_PBEsol": {"work_function_eV": 4.47}, "other_runs": "Those of the lone adatom, the clean slab and the other references are in this pair's record of two atoms, and each smaller cluster's in its own.", "notes_on_the_results": {"doubts": ["Under the lone adatom, the slab's own moment changed by -3 μB in PBEsol.", "With 4 and 6 Pt a learned potential gave a lower structure that came too near its periodic image, such as an endless chain, so a larger cell may hold a lower and longer shape.", "The program questioned the state or energy of the lone adatom in PBEsol (unconfirmed_state), the flat cluster of 5 in PBEsol (unconfirmed_state), the flat cluster in PBEsol (unconfirmed_state), the clean slab in PBEsol (unconfirmed_state) and the free atom in PBEsol (fractionally_occupied_shell).", "The clean slab is magnetic in PBEsol, r²SCAN+rVV10 and RPBE, which may be an artefact, and the energies there include whatever of that magnetism the metal quenches."]}, "run_times": ["search for a cluster's structures on the learned potential PET-MAD-S v1.6.0 (70 atoms): 643 s on 8 vCPUs (AMD EPYC).", "search for a cluster's structures on the learned potential PET-OMat-S v1.0.0 (70 atoms): 805 s on 8 vCPUs (AMD EPYC).", "PBEsol points of a first look at a cluster (first steps chosen on PET-MAD-S v1.6.0, corrected to them), in the DFT code, 5 runs (70 atoms): 262 to 357 s each on 8 vCPUs (AMD EPYC 9755).", "PBEsol points of a first look at a cluster (first steps chosen on PET-OMat-S v1.0.0, corrected to them), in the DFT code, 5 runs (70 atoms): 282 to 362 s each on 8 vCPUs (AMD EPYC 9755).", "PBEsol points that relax a cluster (first steps chosen on PET-OMat-S v1.0.0, corrected to them), in the DFT code, 3 runs (70 atoms): 245 to 552 s each on 8 vCPUs (AMD EPYC 9755).", "PBEsol points that relax a cluster (first steps chosen on PET-MAD-S v1.6.0, corrected to them), in the DFT code (70 atoms): 206 s on 8 vCPUs (AMD EPYC 9755).", "PBEsol points that relax a cluster, with the search for lower states (first steps chosen on PET-MAD-S v1.6.0, corrected to them), in the DFT code (70 atoms): 1,825 s on 16 vCPUs (Intel Xeon 6975P-C).", "PBEsol points that relax a cluster, with the search for lower states (first steps chosen on PET-OMat-S v1.0.0, corrected to them), in the DFT code (70 atoms): 1,939 s on 16 vCPUs (Intel Xeon).", "r²SCAN+rVV10 points that relax a cluster, with the search for lower states (first steps chosen on PET-MAD-S v1.6.0, corrected to them), in the DFT code (70 atoms): 1,162 s on 16 vCPUs (AMD EPYC).", "RPBE points that relax a cluster, with the search for lower states (first steps chosen on PET-MAD-S v1.6.0, corrected to them), in the DFT code (70 atoms): 993 s on 16 vCPUs (Intel Xeon).", "PBEsol single points of a cluster lifted off its slab, with the search for lower states, in the DFT code (6 atoms): 80 s on 8 vCPUs (AMD EPYC 9755)."]}